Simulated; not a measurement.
{"material": "Pnma Sr₂Sn(001) on Fd-3m Si(100)", "family": "junctions of semiconductors and insulators", "design": {"substrate": "Si", "film": "Sr2Sn", "fit": 1}, "method": "One abrupt interface between two stoichiometric slabs in vacuum, at 0 K, with the film strained to the substrate. Indices are on the axes of each space group's standard setting. Each crystal was relaxed beforehand in r²SCAN+rVV10 in VASP. The learned potential PET-MAD ranked its faces and endings, and with D3 chose the arrangement, and but for magnetic metals and some other magnets set the film's thinning and inner displacements and each slab's far face, which DFT holds as they are. r²SCAN+rVV10 in our DFT code (PAW, 480 eV, dipole correction) relaxed up to 6 Å on each side of the interface, and the same atoms of each slab alone, for up to three pairs of endings. The values are those of the pair with the highest work of separation less the cost of its two cuts, which is the potential's less what the bare slabs gain in DFT. Band edges are those of the unstrained bulk crystals in HSE06, plus any spin–orbit shift from r²SCAN in VASP, lined up by the atoms' potentials in each slab's middle, and followed to the interface along any field there.", "check_against_measurements": {"summary": "The valence offsets were compared with published measurements on 103 pairs, whatever face was measured, and the conduction offsets on 40, many of them derived from measured gaps. They were 0.91 and 0.93 eV off (root mean square). Half of the valence offsets were within 0.38 eV, but 19 missed by over 1 eV, and the worst by 3.9 eV. Sorted afterwards, those with a face that is said to be made neutral by a partly filled plane, or with a warning of a field, did no better than predicting no change, and those with a gap of over 6 eV were about 1.2 eV off. The work and the dipole are unchecked. About a fifth of the library was added after this comparison: most of its magnets, ordered alloys and semimetals, every crystal of over 24 atoms, and those with Pr, Nd or a noble gas.", "properties": {"valence offset": {"bar": "missed, with a mean error in a change of 0.92 eV, against a bar of 0.35 and 1.76 for predicting no change", "least_change_taken_as_resolved": "0.95 eV"}, "conduction offset": {"bar": "missed, with a mean error in a change of 0.70 eV, against a bar of 0.35 and 1.42 for predicting no change", "least_change_taken_as_resolved": "0.95 eV"}}}, "known_limit": "Our DFT code often warns that a k-mesh, which is shifted off Γ, lacks the crystal's symmetry. For 107 bulk crystals with that warning, the HSE06 gaps were within 0.1 eV of VASP's. Its effect on the slabs is untested.", "warnings": ["Nothing tests how far the two crystals would react in time, or whether this interface could be grown. Other faces, endings or oxygen contents can give very different values."], "caution": "Some of these results are doubtful; see the notes after them.", "substrate": {"formula": "Si", "space_group": "Fd-3m", "lattice_lengths_A": [5.431, 5.431, 5.431], "face": "(100)", "cells_in_the_ending": 1, "outer_planes_before_relaxing": "Si, Si at 1.4 Å, Si at 2.7 Å", "hse06_gap_eV": 1.12, "r2scan_rvv10_gap_without_spin_orbit_coupling_eV": 0.72, "spin_orbit_coupling_included": false, "bare_ionisation_energy_eV": 5.27, "bare_electron_affinity_eV": 4.15}, "film": {"formula": "Sr2Sn", "space_group": "Pnma", "lattice_lengths_A": [8.388, 5.35, 10.078], "face": "(001)", "cells_in_the_ending": 1, "outer_planes_before_relaxing": "Sr, Sn at 0.7 Å, Sr at 1.1 Å, Sr at 2.6 Å", "on_the_relaxed_bare_face": "each element's outermost atom lies at a depth of 0.0 Å for Sr and 0.8 Å for Sn", "note": "The lattice lengths are the unstrained crystal's, and the bare levels the strained film's.", "hse06_gap_eV": 0.53, "r2scan_rvv10_gap_without_spin_orbit_coupling_eV": 0.47, "spin_orbit_coupling_included": true, "bare_ionisation_energy_eV": 2.66, "bare_electron_affinity_eV": 2.13}, "fit": "2 cells of Sr₂Sn(001) on 6 of Si(100), with [010] along [001], in 88.5 Å² and 174 atoms; the film is strained by +1.5% and −2.9% in the plane and +0.5% along its normal", "values": {"valence_offset_eV": 0.63, "conduction_offset_eV": 0.05, "work_of_separation_J_per_m2": 1.58, "shortest_distance_across_A": 2.7, "interface_dipole_eV": -1.98, "alignment": "between types I and II, as the two conduction edges are nearly level"}, "standard_errors": {}, "definitions": {"valence_offset_eV": "The film's valence edge less the substrate's.", "conduction_offset_eV": "The film's conduction edge less the substrate's.", "work_of_separation_J_per_m2": "The energy to part the interface into two relaxed slabs, with the film still strained.", "shortest_distance_across_A": "The shortest distance between an atom of the substrate and one of the film.", "interface_dipole_eV": "How far joining raises the film's levels against the substrate's, from where a common vacuum level puts them."}, "search": ["the learned potential PET-MAD, with D3's dispersion, relaxed 32 placings, and has a work of separation of 1.60 J/m² for this one", "Si ends, before relaxing and in one cell of its face, in Si, Si at 1.4 Å, Si at 2.7 Å", "Sr₂Sn ends, before relaxing and in one cell of its face, in Sr, Sn at 0.7 Å, Sr at 1.1 Å, Sr at 2.6 Å", "the far face of Si, away from the interface, is capped with hydrogen, which the count of atoms includes"], "other_endings": [], "bonding": "shortest distance across 2.70 Å (Sn–Si, the film's atom first); contacts within 1.17 times their covalent radii and 0.7 Å of both atoms' shortest: Sn–Si 2.3 per nm² at 2.70–2.76 Å, Sr–Si 21.5 per nm² at 3.01–3.57 Å", "structure": {"cell_A": [[3.84, 3.84, 0.0], [-11.521, 11.521, 0.0], [0.0, 0.0, 64.0]], "symbols": "Si Si Si Si Si Si Si Si Si Si Si Si Si Si Si Si Si H H Si Si Si Si Si Si Si Si Si Si Si Si Si Si Si Si Si H H Si Si Si Si Si Si Si Si Si Si Si Si Si Si Si Si Si H H Si Si Si Si Si Si Si Si Si Si Si Si Si Si Si Si Si H H Si Si Si Si Si Si Si Si Si Si Si Si Si Si Si Si Si H H Si Si Si Si Si Si Si Si Si Si Si Si Si Si Si Si Si H H Sr Sn Sr Sr Sn Sr Sr Sn Sr Sr Sn Sr Sr Sn Sr Sr Sn Sr Sr Sn Sr Sr Sn Sr Sr Sn Sr Sr Sn Sr Sr Sn Sr Sr Sn Sr Sr Sn Sr Sr Sn Sr Sr Sn Sr Sr Sn Sr Sr Sn Sr Sr Sn Sr Sr Sn Sr Sr Sn Sr", "substrate_atoms": 114, "positions_from_the_learned_potential_A": [[-5.76, 9.9, 9.15], [-7.68, 9.58, 10.44], [-3.84, 11.5, 11.79], [-5.76, 7.68, 13.15], [-5.76, 9.6, 14.51], [-7.68, 9.6, 15.86], [-7.68, 7.68, 17.22], [-5.76, 7.68, 18.58], [-5.76, 9.6, 19.94], [-7.68, 9.6, 21.29], [-7.68, 7.68, 22.65], [-5.76, 7.68, 24.01], [-5.76, 9.6, 25.37], [-7.68, 9.6, 26.66], [-7.68, 7.76, 28.06], [-5.75, 7.68, 29.41], [-5.02, 9.55, 30.72], [-5.77, 11.37, 8.92], [-5.76, 9.34, 7.77], [-9.6, 9.9, 9.15], [-7.68, 13.42, 10.44], [-7.68, 11.5, 11.79], [-5.76, 11.52, 13.15], [-5.76, 13.44, 14.51], [-7.68, 13.44, 15.86], [-7.68, 11.52, 17.22], [-5.76, 11.52, 18.58], [-5.76, 13.44, 19.94], [-7.68, 13.44, 21.29], [-7.68, 11.52, 22.65], [-5.76, 11.52, 24.01], [-5.76, 13.44, 25.37], [-7.69, 13.42, 26.76], [-7.71, 11.42, 28.09], [-5.74, 11.52, 29.43], [-6.7, 13.39, 30.74], [-9.61, 11.37, 8.92], [-5.76, 13.18, 7.77], [-1.92, 6.06, 9.15], [-3.84, 5.74, 10.44], [0.0, 7.66, 11.79], [-1.92, 3.84, 13.15], [-1.92, 5.76, 14.51], [-3.84, 5.76, 15.86], [-0.0, 7.68, 17.22], [-1.92, 3.84, 18.58], [-1.92, 5.76, 19.94], [-3.84, 5.76, 21.29], [-3.84, 3.84, 22.65], [-1.92, 3.84, 24.01], [-1.92, 5.76, 25.37], [-3.83, 5.74, 26.66], [-3.77, 3.93, 28.12], [-1.89, 3.86, 29.61], [-1.06, 5.88, 30.67], [-1.93, 7.53, 8.92], [-1.92, 5.5, 7.77], [-5.76, 6.06, 9.15], [-3.84, 9.58, 10.44], [-3.84, 7.66, 11.79], [-1.92, 7.68, 13.15], [-5.76, 5.76, 14.51], [-3.84, 9.6, 15.86], [-3.84, 7.68, 17.22], [-1.92, 7.68, 18.58], [-5.76, 5.76, 19.94], [-3.84, 9.6, 21.29], [-3.84, 7.68, 22.65], [-1.92, 7.68, 24.01], [-5.76, 5.76, 25.37], [-3.84, 9.59, 26.76], [-3.83, 7.59, 28.05], [-1.89, 7.72, 29.4], [-2.56, 9.58, 30.71], [-5.77, 7.53, 8.92], [-1.92, 9.34, 7.77], [1.92, 2.22, 9.15], [-0.0, 1.9, 10.44], [-7.68, 15.34, 11.79], [-9.6, 11.52, 13.15], [1.92, 1.92, 14.51], [0.0, 1.92, 15.86], [0.0, 0.0, 17.22], [-9.6, 11.52, 18.58], [-9.6, 13.44, 19.94], [0.0, 1.92, 21.29], [0.0, 0.0, 22.65], [-9.6, 11.52, 24.01], [1.92, 1.92, 25.37], [-0.0, 1.95, 26.7], [3.75, 3.89, 28.04], [-9.72, 11.51, 29.4], [-9.2, 13.38, 30.76], [1.91, 3.69, 8.92], [-9.6, 13.18, 7.77], [-1.92, 2.22, 9.15], [-0.0, 5.74, 10.44], [0.0, 3.82, 11.79], [1.92, 3.84, 13.15], [1.92, 5.76, 14.51], [0.0, 5.76, 15.86], [-0.0, 3.84, 17.22], [1.92, 3.84, 18.58], [-1.92, 1.92, 19.94], [0.0, 5.76, 21.29], [0.0, 3.84, 22.65], [1.92, 3.84, 24.01], [1.92, 5.76, 25.37], [0.01, 5.77, 26.8], [-0.02, 3.79, 28.14], [1.91, 3.84, 29.49], [1.35, 5.76, 30.91], [-1.93, 3.69, 8.92], [1.92, 5.5, 7.77], [-1.72, 8.45, 56.23], [-4.85, 7.73, 55.43], [-1.43, 4.31, 55.43], [-3.58, 10.31, 53.75], [-0.16, 6.89, 53.54], [-3.56, 6.45, 52.64], [-0.71, 3.59, 51.34], [-3.01, 9.74, 50.53], [-0.63, 7.35, 50.23], [-4.4, 7.28, 48.72], [-2.02, 4.9, 48.41], [-4.32, 11.04, 47.61], [-1.44, 8.16, 46.27], [-4.9, 7.78, 45.46], [-1.52, 4.4, 45.16], [-3.51, 10.23, 43.65], [-0.13, 6.85, 43.35], [-3.59, 6.47, 42.54], [-0.71, 3.59, 41.21], [-3.01, 9.74, 40.4], [-0.63, 7.35, 40.09], [-4.4, 7.28, 38.59], [-2.02, 4.9, 38.28], [-4.32, 11.04, 37.48], [-1.43, 8.09, 36.03], [-5.05, 7.92, 35.39], [-1.02, 3.76, 33.25], [-3.71, 10.43, 33.5], [-0.46, 7.01, 33.05], [-3.82, 6.7, 32.24], [-7.48, 14.21, 56.23], [0.91, 1.97, 55.43], [-7.19, 10.07, 55.43], [2.18, 4.55, 53.75], [-5.92, 12.65, 53.54], [-9.32, 12.21, 52.64], [-6.47, 9.35, 51.34], [2.75, 3.98, 50.53], [-6.39, 13.12, 50.23], [1.36, 1.52, 48.72], [-7.78, 10.66, 48.41], [1.44, 5.28, 47.61], [-7.2, 13.92, 46.27], [0.87, 2.02, 45.46], [-7.28, 10.16, 45.16], [2.25, 4.47, 43.65], [-5.89, 12.61, 43.35], [-9.35, 12.23, 42.54], [-6.47, 9.35, 41.21], [2.75, 3.98, 40.4], [-6.39, 13.12, 40.09], [1.36, 1.52, 38.59], [-7.78, 10.66, 38.28], [1.44, 5.28, 37.48], [-7.31, 14.06, 36.33], [0.83, 2.08, 35.46], [-7.47, 10.4, 35.11], [3.1, 3.79, 33.03], [-6.07, 12.87, 33.37], [-7.72, 10.57, 31.54]], "relaxed_positions_A": [[-5.76, 9.9, 9.15], [-7.68, 9.58, 10.44], [-3.84, 11.5, 11.79], [-5.76, 7.68, 13.15], [-5.76, 9.6, 14.51], [-7.68, 9.6, 15.86], [-7.68, 7.68, 17.22], [-5.76, 7.68, 18.58], [-5.76, 9.6, 19.94], [-7.68, 9.6, 21.29], [-7.68, 7.68, 22.65], [-5.76, 7.68, 24.01], [-5.76, 9.6, 25.37], [-7.68, 9.6, 26.66], [-7.66, 7.75, 28.06], [-5.74, 7.69, 29.42], [-5.0, 9.59, 30.68], [-5.77, 11.37, 8.92], [-5.76, 9.34, 7.77], [-9.6, 9.9, 9.15], [-7.68, 13.42, 10.44], [-7.68, 11.5, 11.79], [-5.76, 11.52, 13.15], [-5.76, 13.44, 14.51], [-7.68, 13.44, 15.86], [-7.68, 11.52, 17.22], [-5.76, 11.52, 18.58], [-5.76, 13.44, 19.94], [-7.68, 13.44, 21.29], [-7.68, 11.52, 22.65], [-5.76, 11.52, 24.01], [-5.76, 13.44, 25.37], [-7.69, 13.42, 26.77], [-7.71, 11.43, 28.09], [-5.74, 11.53, 29.42], [-6.68, 13.4, 30.74], [-9.61, 11.37, 8.92], [-5.76, 13.18, 7.77], [-1.92, 6.06, 9.15], [-3.84, 5.74, 10.44], [0.0, 7.66, 11.79], [-1.92, 3.84, 13.15], [-1.92, 5.76, 14.51], [-3.84, 5.76, 15.86], [0.0, 7.68, 17.22], [-1.92, 3.84, 18.58], [-1.92, 5.76, 19.94], [-3.84, 5.76, 21.29], [-3.84, 3.84, 22.65], [-1.92, 3.84, 24.01], [-1.92, 5.76, 25.37], [-3.83, 5.74, 26.67], [-3.77, 3.93, 28.13], [-1.9, 3.86, 29.62], [-1.05, 5.9, 30.69], [-1.93, 7.53, 8.92], [-1.92, 5.5, 7.77], [-5.76, 6.06, 9.15], [-3.84, 9.58, 10.44], [-3.84, 7.66, 11.79], [-1.92, 7.68, 13.15], [-5.76, 5.76, 14.51], [-3.84, 9.6, 15.86], [-3.84, 7.68, 17.22], [-1.92, 7.68, 18.58], [-5.76, 5.76, 19.94], [-3.84, 9.6, 21.29], [-3.84, 7.68, 22.65], [-1.92, 7.68, 24.01], [-5.76, 5.76, 25.37], [-3.84, 9.6, 26.77], [-3.83, 7.59, 28.04], [-1.91, 7.72, 29.4], [-2.58, 9.59, 30.67], [-5.77, 7.53, 8.92], [-1.92, 9.34, 7.77], [1.92, 2.22, 9.15], [-0.0, 1.9, 10.44], [-7.68, 15.34, 11.79], [-9.6, 11.52, 13.15], [1.92, 1.92, 14.51], [0.0, 1.92, 15.86], [0.0, 0.0, 17.22], [-9.6, 11.52, 18.58], [-9.6, 13.44, 19.94], [0.0, 1.92, 21.29], [0.0, 0.0, 22.65], [-9.6, 11.52, 24.01], [1.92, 1.92, 25.37], [-0.01, 1.95, 26.7], [3.76, 3.89, 28.05], [-9.71, 11.51, 29.42], [-9.18, 13.39, 30.77], [1.91, 3.69, 8.92], [-9.6, 13.18, 7.77], [-1.92, 2.22, 9.15], [-0.0, 5.74, 10.44], [0.0, 3.82, 11.79], [1.92, 3.84, 13.15], [1.92, 5.76, 14.51], [0.0, 5.76, 15.86], [0.0, 3.84, 17.22], [1.92, 3.84, 18.58], [-1.92, 1.92, 19.94], [0.0, 5.76, 21.29], [0.0, 3.84, 22.65], [1.92, 3.84, 24.01], [1.92, 5.76, 25.37], [0.01, 5.77, 26.8], [-0.03, 3.8, 28.15], [1.91, 3.82, 29.48], [1.35, 5.75, 30.89], [-1.93, 3.69, 8.92], [1.92, 5.5, 7.77], [-1.73, 8.44, 56.24], [-4.86, 7.73, 55.44], [-1.44, 4.31, 55.44], [-3.6, 10.3, 53.76], [-0.18, 6.88, 53.55], [-3.58, 6.44, 52.65], [-0.73, 3.59, 51.35], [-3.03, 9.73, 50.54], [-0.64, 7.35, 50.24], [-4.42, 7.28, 48.73], [-2.03, 4.9, 48.43], [-4.34, 11.04, 47.62], [-1.45, 8.16, 46.28], [-4.91, 7.78, 45.47], [-1.53, 4.4, 45.17], [-3.52, 10.23, 43.66], [-0.14, 6.85, 43.36], [-3.6, 6.47, 42.55], [-0.73, 3.59, 41.22], [-3.03, 9.73, 40.41], [-0.64, 7.35, 40.1], [-4.42, 7.28, 38.6], [-2.03, 4.9, 38.29], [-4.34, 11.04, 37.49], [-1.46, 8.04, 36.11], [-5.02, 7.92, 35.4], [-1.07, 3.84, 33.31], [-3.69, 10.41, 33.51], [-0.53, 7.14, 33.03], [-3.85, 6.74, 32.22], [-7.5, 14.2, 56.24], [0.9, 1.97, 55.44], [-7.2, 10.07, 55.44], [2.16, 4.54, 53.76], [-5.94, 12.65, 53.55], [-9.34, 12.2, 52.65], [-6.49, 9.35, 51.35], [2.73, 3.97, 50.54], [-6.4, 13.11, 50.24], [1.34, 1.52, 48.73], [-7.79, 10.66, 48.43], [1.42, 5.28, 47.62], [-7.21, 13.92, 46.28], [0.85, 2.02, 45.47], [-7.29, 10.16, 45.17], [2.24, 4.47, 43.66], [-5.9, 12.61, 43.36], [-9.36, 12.23, 42.55], [-6.49, 9.35, 41.22], [2.73, 3.97, 40.41], [-6.4, 13.11, 40.1], [1.34, 1.52, 38.6], [-7.79, 10.66, 38.29], [1.42, 5.28, 37.49], [-7.31, 14.06, 36.36], [0.87, 2.08, 35.4], [-7.45, 10.4, 35.11], [3.09, 3.79, 33.07], [-6.05, 12.88, 33.38], [-7.7, 10.57, 31.55]], "largest_force_eV_per_A": 0.014}, "notes_on_the_results": {"warnings": ["Alone, the slab of Si has states deep in its gap, as a face that isn't fully reconstructed does. Its bare levels, the dipole and the work may therefore be far from a real surface's, and so may the line-up where the crystals hardly bond.", "The joined cell has next to no gap in r²SCAN, so the offsets depend on how the states there are filled.", "The joined cell has rearranged, moving an atom of Sr in Sr₂Sn by 2.5 Å, and another search could end elsewhere."]}, "run_times": ["structure search with the learned potential PET-MAD and D3 (174 atoms): 446 s on 16 vCPUs (AMD EPYC).", "r²SCAN+rVV10 potentials and edges of a bulk crystal in our DFT code, 2 runs (2 to 12 atoms): 5 s each on 16 vCPUs (AMD EPYC, Intel Xeon).", "HSE06 band edges of a bulk crystal in our DFT code, 2 runs (2 to 12 atoms): 6 to 15 s each on 16 vCPUs (Intel Xeon).", "r²SCAN+rVV10 relaxation of a slab in our DFT code, 3 runs (60 to 174 atoms): 60 to 666 s each on 16 vCPUs (AMD EPYC).", "r²SCAN+rVV10 single point of a slab in our DFT code, 3 runs (60 to 174 atoms): 33 to 215 s each on 16 vCPUs (AMD EPYC, Intel Xeon)."]}